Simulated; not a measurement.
{"material": "F-43m GaP(110) on P2₁/m Bi₂In₄S₉(100)", "family": "junctions of semiconductors and insulators", "design": {"substrate": "Bi2In4S9", "film": "GaP", "fit": 1}, "method": "One abrupt interface between two stoichiometric slabs in vacuum, at 0 K, with the film strained to the substrate. Indices are on the axes of each space group's standard setting. Each crystal was relaxed beforehand in r²SCAN+rVV10 in VASP. The learned potential PET-MAD ranked its faces and endings, and with D3 chose the arrangement, and but for magnetic metals and some other magnets set the film's thinning and inner displacements and each slab's far face, which DFT holds as they are. r²SCAN+rVV10 in our DFT code (PAW, 480 eV, dipole correction) relaxed up to 6 Å on each side of the interface, and the same atoms of each slab alone, for up to three pairs of endings. The values are those of the pair with the highest work of separation less the cost of its two cuts, which is the potential's less what the bare slabs gain in DFT. Band edges are those of the unstrained bulk crystals in HSE06, plus any spin–orbit shift from r²SCAN in VASP, lined up by the atoms' potentials in each slab's middle, and followed to the interface along any field there.", "check_against_measurements": {"summary": "The valence offsets were compared with published measurements on 103 pairs, whatever face was measured, and the conduction offsets on 40, many of them derived from measured gaps. They were 0.91 and 0.93 eV off (root mean square). Half of the valence offsets were within 0.38 eV, but 19 missed by over 1 eV, and the worst by 3.9 eV. Sorted afterwards, those with a face that is said to be made neutral by a partly filled plane, or with a warning of a field, did no better than predicting no change, and those with a gap of over 6 eV were about 1.2 eV off. The work and the dipole are unchecked. About a fifth of the library was added after this comparison: most of its magnets, ordered alloys and semimetals, every crystal of over 24 atoms, and those with Pr, Nd or a noble gas.", "properties": {"valence offset": {"bar": "missed, with a mean error in a change of 0.92 eV, against a bar of 0.35 and 1.76 for predicting no change", "least_change_taken_as_resolved": "0.95 eV"}, "conduction offset": {"bar": "missed, with a mean error in a change of 0.70 eV, against a bar of 0.35 and 1.42 for predicting no change", "least_change_taken_as_resolved": "0.95 eV"}}}, "warnings": ["Only those faces of Bi₂In₄S₉ that have small cells were tried, so it may have one of lower energy.", "Nothing tests how far the two crystals would react in time, or whether this interface could be grown. Other faces, endings or oxygen contents can give very different values."], "caution": "Some of these results are doubtful; see the notes after them.", "substrate": {"formula": "Bi2In4S9", "space_group": "P2_1/m", "lattice_lengths_A": [11.127, 3.925, 16.244], "face": "(100)", "cells_in_the_ending": 1, "outer_planes_before_relaxing": "S₂, In₂ at 1.4 Å, S at 2.4 Å, S at 2.9 Å (the cut goes through a plane of S₃, and leaves it partly filled, with S₂)", "on_the_relaxed_bare_face": "each element's outermost atom lies at a depth of 0.0 Å for S, 0.9 Å for In and 5.3 Å for Bi", "hse06_gap_eV": 2.3, "r2scan_rvv10_gap_without_spin_orbit_coupling_eV": 2.06, "spin_orbit_coupling_included": true, "bare_ionisation_energy_eV": 7.45, "bare_electron_affinity_eV": 5.14}, "film": {"formula": "GaP", "space_group": "F-43m", "lattice_lengths_A": [5.434, 5.434, 5.434], "face": "(110)", "cells_in_the_ending": 1, "outer_planes_before_relaxing": "GaP, GaP at 1.9 Å", "on_the_relaxed_bare_face": "each element's outermost atom lies at a depth of 0.0 Å for P and 0.6 Å for Ga", "note": "The lattice lengths are the unstrained crystal's, and the bare levels the strained film's.", "hse06_gap_eV": 2.21, "r2scan_rvv10_gap_without_spin_orbit_coupling_eV": 1.79, "spin_orbit_coupling_included": true, "bare_ionisation_energy_eV": 5.76, "bare_electron_affinity_eV": 3.55}, "fit": "3 cells of GaP(110) on 1 of Bi₂In₄S₉(100), with [1-10] along [010], in 63.8 Å² and 120 atoms; the film is strained by +2.1% and −0.4% in the plane and −0.1% along its normal", "values": {"valence_offset_eV": 2.04, "conduction_offset_eV": 1.95, "work_of_separation_J_per_m2": 0.66, "shortest_distance_across_A": 2.3, "interface_dipole_eV": 0.36, "alignment": "staggered (type II), with the lower conduction edge in Bi₂In₄S₉ and the higher valence edge in GaP"}, "standard_errors": {}, "definitions": {"valence_offset_eV": "The film's valence edge less the substrate's.", "conduction_offset_eV": "The film's conduction edge less the substrate's.", "work_of_separation_J_per_m2": "The energy to part the interface into two relaxed slabs, with the film still strained.", "shortest_distance_across_A": "The shortest distance between an atom of the substrate and one of the film.", "interface_dipole_eV": "How far joining raises the film's levels against the substrate's, from where a common vacuum level puts them."}, "search": ["the learned potential PET-MAD, with D3's dispersion, relaxed 32 placings, and has a work of separation of 0.68 J/m² for this one", "Bi₂In₄S₉ ends, before relaxing and in one cell of its face, in S₂, In₂ at 1.4 Å, S at 2.4 Å, S at 2.9 Å (the cut goes through a plane of S₃, and leaves it partly filled, with S₂)", "GaP ends, before relaxing and in one cell of its face, in GaP, GaP at 1.9 Å"], "other_endings": [], "bonding": "shortest distance across 2.30 Å (Ga–S, the film's atom first); contacts within 1.17 times their covalent radii and 0.7 Å of both atoms' shortest: Ga–S 3.1 per nm² at 2.30–2.56 Å, P–In 1.6 per nm² at 2.52 Å", "structure": {"cell_A": [[3.925, 0.0, 0.0], [0.0, 16.244, 0.0], [0.0, 0.0, 57.6]], "symbols": "S S In In S S S In S In Bi Bi S S S S S S Bi Bi In S In S S S S S In In In In S S S S S In S In Bi Bi S S S S S S Bi Bi In S In S S S In In S S Ga P Ga P Ga P Ga P Ga P Ga P Ga P Ga P Ga P Ga P Ga P Ga P Ga P Ga P Ga P Ga P Ga P Ga P Ga P Ga P Ga P Ga P Ga P Ga P Ga P Ga P Ga P Ga P Ga P Ga P", "substrate_atoms": 60, "positions_from_the_learned_potential_A": [[0.95, 9.26, 7.4], [2.93, 5.55, 7.06], [0.97, 4.95, 8.47], [2.91, 7.96, 8.04], [0.97, 2.6, 9.18], [0.97, 6.98, 9.91], [2.94, 15.95, 10.79], [2.93, 2.28, 10.81], [2.95, 4.43, 12.15], [0.99, 6.02, 12.23], [0.98, 10.2, 12.35], [0.98, 15.54, 12.6], [2.95, 7.96, 12.73], [2.94, 11.99, 12.68], [0.98, 1.85, 12.82], [2.94, 16.07, 14.78], [0.98, 5.82, 14.86], [0.98, 9.95, 14.92], [2.94, 2.41, 14.97], [2.94, 7.59, 15.3], [2.94, 11.81, 15.36], [0.98, 13.41, 15.46], [0.98, 15.57, 16.75], [0.98, 1.92, 16.78], [2.94, 11.23, 17.87], [0.98, 7.91, 17.93], [2.94, 4.73, 17.95], [2.94, 15.4, 18.39], [0.98, 3.85, 19.18], [0.98, 10.1, 19.26], [2.94, 6.98, 19.43], [2.94, 13.23, 19.51], [0.98, 1.67, 20.3], [0.98, 12.35, 20.73], [2.94, 9.16, 20.76], [0.98, 5.84, 20.82], [2.94, 15.15, 21.91], [2.94, 1.51, 21.94], [2.94, 3.66, 23.23], [0.98, 5.27, 23.33], [0.98, 9.49, 23.39], [0.98, 14.67, 23.72], [2.94, 7.13, 23.77], [2.94, 11.26, 23.83], [0.98, 1.01, 23.91], [2.95, 15.23, 25.84], [0.98, 5.06, 26.02], [0.98, 9.1, 26.02], [2.94, 1.61, 26.03], [2.94, 6.82, 26.34], [2.96, 10.95, 26.48], [0.99, 12.46, 26.97], [0.99, 14.95, 27.77], [0.98, 1.29, 27.83], [2.75, 10.09, 29.08], [2.95, 14.7, 29.34], [3.03, 8.57, 31.05], [2.96, 12.32, 30.03], [0.99, 12.72, 31.5], [1.06, 7.03, 30.95], [3.0, 13.68, 49.95], [1.04, 12.56, 50.54], [1.05, 11.35, 48.5], [3.01, 15.43, 48.42], [3.0, 14.04, 46.49], [1.04, 12.7, 46.52], [1.04, 11.35, 44.59], [3.0, 15.43, 44.59], [3.0, 14.06, 42.67], [1.04, 12.72, 42.67], [1.04, 11.35, 40.75], [3.0, 15.43, 40.75], [3.0, 14.06, 38.83], [1.04, 12.72, 38.83], [1.04, 11.33, 36.94], [3.0, 15.43, 36.92], [3.0, 14.08, 34.96], [1.04, 12.72, 35.06], [1.03, 11.26, 33.25], [2.99, 15.32, 32.95], [3.0, 2.85, 49.95], [1.04, 1.73, 50.54], [1.05, 0.52, 48.5], [3.01, 4.6, 48.42], [3.0, 3.21, 46.49], [1.04, 1.87, 46.52], [1.04, 0.52, 44.59], [3.0, 4.6, 44.59], [3.0, 3.23, 42.67], [1.04, 1.89, 42.67], [1.04, 0.52, 40.75], [3.0, 4.6, 40.75], [3.0, 3.23, 38.83], [1.04, 1.89, 38.83], [1.04, 0.54, 36.92], [3.0, 4.58, 36.91], [3.0, 3.31, 34.88], [1.04, 1.96, 35.02], [1.03, 0.2, 33.53], [3.0, 4.45, 32.85], [3.0, 8.26, 49.95], [1.04, 7.15, 50.54], [1.05, 5.93, 48.5], [3.01, 10.01, 48.42], [3.0, 8.63, 46.49], [1.04, 7.28, 46.52], [1.04, 5.94, 44.59], [3.0, 10.01, 44.59], [3.0, 8.64, 42.67], [1.04, 7.31, 42.67], [1.04, 5.94, 40.75], [3.0, 10.01, 40.75], [3.0, 8.64, 38.83], [1.04, 7.31, 38.83], [1.04, 5.92, 36.9], [3.0, 9.99, 36.92], [3.0, 8.54, 35.04], [1.03, 7.23, 34.95], [1.04, 5.72, 33.06], [3.0, 9.96, 33.16]], "relaxed_positions_A": [[0.95, 9.26, 7.4], [2.93, 5.55, 7.06], [0.97, 4.95, 8.47], [2.91, 7.96, 8.04], [0.97, 2.6, 9.18], [0.97, 6.98, 9.91], [2.94, 15.95, 10.79], [2.93, 2.28, 10.81], [2.95, 4.43, 12.15], [0.99, 6.02, 12.23], [0.98, 10.2, 12.35], [0.98, 15.54, 12.6], [2.95, 7.96, 12.73], [2.94, 11.99, 12.68], [0.98, 1.85, 12.82], [2.94, 16.07, 14.78], [0.98, 5.82, 14.86], [0.98, 9.95, 14.92], [2.94, 2.41, 14.97], [2.94, 7.59, 15.3], [2.94, 11.81, 15.36], [0.98, 13.41, 15.46], [0.98, 15.57, 16.75], [0.98, 1.92, 16.78], [2.94, 11.23, 17.87], [0.98, 7.91, 17.93], [2.94, 4.73, 17.95], [2.94, 15.4, 18.39], [0.98, 3.85, 19.18], [0.98, 10.1, 19.26], [2.94, 6.98, 19.43], [2.94, 13.23, 19.51], [0.98, 1.67, 20.3], [0.98, 12.35, 20.73], [2.94, 9.16, 20.76], [0.98, 5.84, 20.82], [2.94, 15.15, 21.91], [2.94, 1.51, 21.94], [2.94, 3.66, 23.23], [0.98, 5.27, 23.33], [0.98, 9.49, 23.39], [0.98, 14.67, 23.72], [2.94, 7.13, 23.77], [2.94, 11.26, 23.83], [0.98, 1.01, 23.91], [2.95, 15.25, 25.83], [0.98, 5.04, 26.0], [0.98, 9.09, 26.01], [2.95, 1.59, 26.07], [2.95, 6.83, 26.35], [2.96, 10.96, 26.55], [1.0, 12.53, 26.71], [0.99, 14.89, 27.79], [0.99, 1.25, 27.85], [2.77, 10.13, 29.03], [2.96, 14.66, 29.32], [3.02, 8.54, 31.07], [2.97, 12.31, 30.12], [1.0, 12.78, 31.53], [1.05, 7.03, 30.9], [3.0, 13.68, 49.96], [1.03, 12.56, 50.55], [1.04, 11.35, 48.51], [3.0, 15.43, 48.43], [3.0, 14.04, 46.5], [1.04, 12.7, 46.54], [1.03, 11.35, 44.6], [3.0, 15.43, 44.61], [3.0, 14.06, 42.69], [1.03, 12.72, 42.69], [1.03, 11.35, 40.77], [3.0, 15.43, 40.77], [3.0, 14.06, 38.85], [1.03, 12.72, 38.85], [1.03, 11.33, 36.96], [3.0, 15.43, 36.92], [3.0, 14.1, 34.96], [1.03, 12.73, 35.08], [1.03, 11.28, 33.28], [2.99, 15.34, 32.95], [3.0, 2.85, 49.96], [1.03, 1.73, 50.55], [1.04, 0.52, 48.51], [3.0, 4.6, 48.43], [3.0, 3.21, 46.5], [1.04, 1.87, 46.54], [1.03, 0.52, 44.6], [3.0, 4.6, 44.61], [3.0, 3.23, 42.69], [1.03, 1.89, 42.69], [1.03, 0.52, 40.77], [3.0, 4.6, 40.77], [3.0, 3.23, 38.85], [1.03, 1.89, 38.85], [1.03, 0.54, 36.93], [3.0, 4.59, 36.91], [3.0, 3.32, 34.88], [1.03, 1.97, 35.03], [1.03, 0.21, 33.54], [3.0, 4.43, 32.82], [3.0, 8.26, 49.96], [1.03, 7.14, 50.55], [1.04, 5.93, 48.51], [3.0, 10.01, 48.43], [3.0, 8.63, 46.5], [1.04, 7.28, 46.54], [1.03, 5.94, 44.6], [3.0, 10.01, 44.61], [3.0, 8.64, 42.69], [1.03, 7.3, 42.69], [1.03, 5.94, 40.77], [3.0, 10.01, 40.77], [3.0, 8.64, 38.85], [1.03, 7.3, 38.85], [1.03, 5.92, 36.92], [3.0, 9.99, 36.91], [3.0, 8.53, 35.05], [1.03, 7.23, 34.94], [1.04, 5.69, 33.09], [2.99, 9.97, 33.14]], "largest_force_eV_per_A": 0.02}, "notes_on_the_results": {"known_limit": "Our DFT code often warns that a k-mesh, which is shifted off Γ, lacks the crystal's symmetry. For 107 bulk crystals with that warning, the HSE06 gaps were within 0.1 eV of VASP's. Its effect on the slabs is untested. Bi₂In₄S₉'s gap here, which adds spin–orbit shifts from r²SCAN in VASP to HSE06's edges at a set of k-points, is probably wider than HSE06's own. ", "warnings": ["Bi₂In₄S₉'s bare levels, and so the dipole, are those of its partly filled plane, and may be far from a real surface's. So may the line-up, where the crystals hardly bond.", "The joined cell has rearranged, moving an atom of S in Bi₂In₄S₉ by 2.5 Å, and another search could end elsewhere."]}, "run_times": ["structure search with the learned potential PET-MAD and D3 (120 atoms): 188 s on 16 vCPUs (AMD EPYC).", "r²SCAN+rVV10 potentials and edges of a bulk crystal in our DFT code, 2 runs (2 to 30 atoms): 3 to 28 s each on 16 vCPUs (AMD EPYC).", "HSE06 band edges of a bulk crystal in our DFT code (30 atoms): 12 s on 60 vCPUs (AMD EPYC).", "HSE06 band edges of a bulk crystal in our DFT code (2 atoms): 8 s on 16 vCPUs (Intel Xeon).", "r²SCAN+rVV10 relaxation of a slab in our DFT code, 3 runs (60 to 120 atoms): 23 to 541 s each on 16 vCPUs (AMD EPYC, Intel Xeon).", "r²SCAN+rVV10 single point of a slab in our DFT code, 3 runs (60 to 120 atoms): 59 to 266 s each on 16 vCPUs (Intel Xeon)."]}